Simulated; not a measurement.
{"formula": "FrNpTe2", "space_group": "P6_3/mmc", "property": "Bader charges", "method": {"name": "r²SCAN+rVV10, with Bader's analysis of the density", "program": "our DFT code", "known_error": "In our tests on over 100 crystals, our DFT code's and VASP's mean charges of an element differed by 0.01 e in the median, and by about 0.3 e at most, in perchlorates, where our DFT code's match a calculation with all the electrons."}, "notes": ["A Bader charge is not an oxidation state: in a salt it's usually smaller, and in an alloy it also counts how the atoms share the space.", "Our own script averages the atoms' charges, and gives any maximum of the density on a bond between two like atoms of a non-metal or metalloid to those atoms.", "The values leave out spin–orbit coupling.", "The remaining notes are on the crystal's structure and ground state.", "Nearly all the compounds of Fr from which the hull is built are copies of like elements' compounds, so a missing competing phase is likelier than usual.", "A partly filled 5f shell has several states in r²SCAN, and a calculation can end in one that is up to 0.1 eV per atom above the lowest, with another gap and another ranking of the magnetic orders.", "The ground state's moments on neptunium are the spins alone, without the orbital moments that spin–orbit coupling brings. The real moments on neptunium, and their order, may be quite different, or they may vanish.", "With moments on an open 5f shell, the gap in r²SCAN+rVV10 was typically one to two thirds of HSE06's in our tests, both without spin–orbit coupling, which may narrow them.", "With spin–orbit coupling a gap in r²SCAN+rVV10 is usually too narrow, so it needn't be nearer the real one than the gap without.", "r²SCAN+rVV10 can choose the wrong magnetic order, or give one to a crystal that really has none."], "caution": "Some of these results are doubtful; see the notes after them.", "values": {"mean_charges_e": null}, "structure": {"cell": {"a": 4.627, "c": 18.071}, "sites": [["Fr", "2c", "1/3", "2/3", 0.25], ["Np", "2a", 0, 0, 0], ["Te", "4f", "1/3", "2/3", 0.5959]], "relaxed_in": "r²SCAN+rVV10", "starting_structure": "a guess, made by putting other elements into another crystal's structure, with its cell estimated from like compounds, by learned potentials and a fit to DFT's volumes"}, "ground_state": {"method": "r²SCAN+rVV10", "program": "our DFT code", "energy_above_hull_meV_per_atom": 0, "magnetic_order": "ferromagnetic", "kind_of_order_is_decided_in_this_method": false}, "notes_on_the_results": {"notes": ["A run for this analysis departs from the ground state's: the energy differs by over 25 meV per atom. So one of the two isn't converged, or they are in different states. For that reason its figures, which follow, don't count as the crystal's values.", "Bader charges, in e, as each element's mean: Fr +0.76, Np +1.68 and Te −1.22.", "The atoms' regions have mean volumes, in Å³, of: Fr 45.1, Np 24.4 and Te 48.9.", "The remaining notes are on the crystal's structure and ground state.", "The magnetic order is undecided, since an order that lay near or below parallel spins in rougher runs has no final run on this structure.", "A distortion to a lower symmetry strains the crystal by up to 0.2% and shifts atoms by up to 0.02 Å, which is averaged out in the structure that is given."]}, "run_times": {"this_property": ["Our DFT code, r²SCAN+rVV10 single point with Bader charges (16 atoms, 56 k-points, spin-polarised): 10 min on 16 vCPUs (Intel Xeon)."]}}